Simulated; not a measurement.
{"formula": "ZrV2Mo", "space_group": "Immm", "property": "plasma frequency and Fermi velocity", "method": {"name": "r²SCAN", "program": "The DFT code and BoltzTraP2 26.3.1", "known_error": "In our tests on 28 metals, its plasma frequencies missed the measured ones by 13% in the median and were mostly too high, most of all in the magnets Fe and FeSn, at 1.7 and 2.6 times the measured."}, "notes": ["BoltzTraP2 interpolated the bands from 1740 irreducible k-points. The sums over the Fermi surface are at 300 K, without spin–orbit coupling. The plasma frequency is Drude's, unscreened. All electrons are taken to have one mean free path λ, which isn't calculated. Correlations that make electrons heavier are left out.", "These are the figures of the magnetic order that is given, and can change much with that order.", "The remaining notes are on the crystal's structure and ground state.", "r²SCAN can give a metal moments that are too large, or that the real one lacks, and can choose the wrong order."], "values": {"plasma_frequency_eV": 3.93, "rms_fermi_velocity_1e5_m_per_s": 3.13, "resistivity_times_mean_free_path_1e-16_ohm_m2": 11.1, "lowest_plasma_frequency_eV": 3.26, "highest_plasma_frequency_eV": 4.8, "resistivity_times_mean_free_path_along_best_axis_1e-16_ohm_m2": 7.42, "resistivity_times_mean_free_path_along_worst_axis_1e-16_ohm_m2": 16.4}, "structure": {"cell": {"a": 3.217, "b": 4.672, "c": 8.894}, "sites": [["Zr", "2a", 0, 0, 0], ["V", "4j", 0.5, 0, 0.272], ["Mo", "2c", 0.5, 0.5, 0]], "relaxed_in": "r²SCAN", "starting_structure": "a guess, made by putting other elements into a structure that a learned potential had relaxed, and scaling its cell"}, "ground_state": {"method": "r²SCAN", "program": "dft", "energy_above_hull_meV_per_atom": 171, "magnetic_order": "antiferromagnetic"}, "notes_on_the_results": {"notes": ["The plasma frequency is 4.80 eV along a, 3.56 along b and 3.26 along c, with a root mean square of 3.93. On their own k-mesh, these sums have 1.01 states per eV and atom at the Fermi level.", "The resistivity times λ is 7.42 × 10⁻¹⁶ Ω m² along a, 13.4 along b and 16.4 along c, with a harmonic mean of 11.1."]}, "run_times": {"this_property": ["r²SCAN single point with band energies, 9 runs (8 atoms, 1,568 k-points, spin-polarised): from 16 s (bands at 320 k-points) to 36 s (bands at 580 k-points) on 16 vCPUs (AMD EPYC), summing to 4.7 min.", "BoltzTraP2, band interpolation and Boltzmann transport, 4 runs (8 atoms): from 4 s (20 bands, 108 irreducible k-points) to 24 s (18 bands, 1,740 irreducible k-points) on 4 vCPUs (AMD EPYC), summing to 40 s.", "Together these used 77 vCPU-minutes."]}}